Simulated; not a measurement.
{"formula": "Gd3ScO6", "space_group": "R-3", "property": "magnetic ordering temperature, exchange couplings and magnons", "method": {"name": "r²SCAN fit to collinear orders' energies, with a classical Monte Carlo", "program": "The DFT code and UppASD 6.0.2", "known_error": "Our tests had too few crystals with such spins to give its error."}, "notes": ["The couplings are from the energies of collinear orders, with the relaxed crystal held. 13 runs were made, in cells of up to 40 atoms. The k-meshes have 16 to 32 points.", "The magnons are from linear spin-wave theory without anisotropy.", "The Curie–Weiss temperature is much rougher than an ordering temperature, and can have the wrong sign where couplings compete.", "A coupling's neighbours are the number of such pairs that an atom of its first site has, on average.", "With the same couplings, quantum spins S would have mean-field and Curie–Weiss temperatures (S + 1)/S times as large as these classical ones.", "The model leaves out the spins' dipolar energy, which matters where they order at a few kelvin.", "The remaining notes are on the crystal's structure and ground state.", "The gap in r²SCAN is typically 20 to 30% too narrow, by our tests.", "r²SCAN can choose the wrong magnetic order, or give one to a crystal that really has none."], "structure": {"cell": {"a": 9.583, "c": 11.068}, "sites": [["Gd", "18f", 0.0409, 0.267, 0.2056], ["Sc", "3a", 0, 0, 0], ["Sc", "3b", 0, 0, 0.5], ["O", "18f", 0.0276, 0.1845, 0.8814], ["O", "18f", 0.0281, 0.2074, 0.404]], "relaxed_in": "r²SCAN", "starting_structure": "a guess, made by putting other elements into another crystal's structure, and relaxing or resizing it with learned potentials"}, "values": {"neel_temperature_K": 7.3, "mean_field_temperature_K": 14, "curie_weiss_temperature_K": -19, "model_keeps_the_order": true, "magnon_bandwidth_meV": 1.1, "fastest_magnon_speed_km_per_s": 0.35, "slowest_magnon_speed_km_per_s": 0.22, "mean_spins_with_what_they_induce_μB": {"Gd": 7.0}, "chief_couplings": [{"pair": "Gd–Gd", "distance_Å": 3.52, "neighbours": 1, "spins": "opposed", "J_meV": -1.28}, {"pair": "Gd–Gd", "distance_Å": 3.54, "neighbours": 1, "spins": "opposed", "J_meV": -1.19}, {"pair": "Gd–Gd", "distance_Å": 3.54, "neighbours": 2, "spins": "opposed", "J_meV": -0.88}, {"pair": "Gd–Gd", "distance_Å": 4.0, "neighbours": 2, "spins": "parallel", "J_meV": -0.21}, {"pair": "Gd–Gd", "distance_Å": 4.13, "neighbours": 2, "spins": "parallel", "J_meV": -0.16}, {"pair": "Gd–Gd", "distance_Å": 4.85, "neighbours": 2, "spins": "opposed", "J_meV": -0.02}, {"pair": "Gd–Gd", "distance_Å": 5.14, "neighbours": 2, "spins": "opposed", "J_meV": 0.01}]}, "ground_state": {"method": "r²SCAN", "program": "dft", "energy_above_hull_meV_per_atom": 0, "magnetic_order": "antiferromagnetic"}, "notes_on_the_results": {"notes": ["They are fitted to E = −Σ J e·e over pairs of unit vectors, so a positive J favours parallel spins. There are 7 couplings, out to 5.1 Å, which take in those of longer bonds. The fit misses the energies by 0.01 meV per spin, where those energies span 4.3 meV per spin.", "All of one atom's couplings add up to: Gd +3.51 meV. In such a sum each counts as positive where it favours this order. In the model, parallel spins lie 4.2 meV per spin above this order, with the structure held.", "In the model this order is stable against every small turn, so no spiral, canting or other order lies lower."]}, "run_times": {"this_property": ["r²SCAN single point, 2 runs (20 atoms, 32 k-points, spin-polarised): 65 to 87 s each on 4 vCPUs (Intel Xeon).", "r²SCAN single point, 11 runs (spin-polarised): from 16 s to 1.9 min (both of those: 40 atoms, 16 k-points) on 16 vCPUs, summing to 7.0 min.", "UppASD, classical Heisenberg Monte Carlo temperature scan with the model's ground state and spin waves (6 spins and 36 couplings per cell, supercells of some thousands of spins): 14 s on 16 vCPUs (Intel Xeon).", "Together these used 2.1 vCPU-hours."]}}